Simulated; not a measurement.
{"formula": "BiMgO3", "space_group": "P2_1/c", "property": "Bader charges", "method": {"name": "r²SCAN, with Bader's analysis of the density", "program": "our DFT code", "known_error": "In our tests on over 100 crystals, our DFT code's and VASP's mean charges of an element differed by 0.01 e in the median, and by about 0.3 e at most, in perchlorates, where our DFT code's match a calculation with all the electrons."}, "notes": ["Sites are numbered by element in the order of the structure's list, and are given only where an element's atoms differ by 0.05 e or more.", "A Bader charge is not an oxidation state: in a salt it's usually smaller, and in an alloy it also counts how the atoms share the space.", "Our own script averages the atoms' charges, and gives any maximum of the density on a bond between two like atoms of a non-metal or metalloid to those atoms.", "The values leave out spin–orbit coupling.", "The remaining notes are on the crystal's structure and ground state.", "The gap in r²SCAN is typically 20 to 30% too narrow, by our tests.", "With spin–orbit coupling a gap in r²SCAN is usually too narrow, so it needn't be nearer the real one than the gap without."], "values": {"mean_charges_e": {"Bi": 2.27, "Mg": 1.76, "O": -1.34}, "charges_of_unlike_sites_e": {"Bi1": 1.96, "Bi2": 2.59, "O1": -1.32, "O2": -1.33, "O3": -1.38}, "mean_basin_volumes_Å3": {"Bi": 15.1, "Mg": 5.2, "O": 14.5}}, "structure": {"cell": {"a": 5.603, "b": 5.657, "c": 9.811, "beta": 124.61}, "sites": [["Bi", "2a", 0, 0, 0], ["Bi", "2d", 0.5, 0, 0.5], ["Mg", "4e", 0.242, 0.0213, 0.7196], ["O", "4e", 0.1278, 0.1422, 0.4613], ["O", "4e", 0.2436, 0.6895, 0.3902], ["O", "4e", 0.4135, 0.1346, 0.2716]], "relaxed_in": "r²SCAN", "starting_structure": "a guess, made by putting other elements into another crystal's structure, and relaxing or resizing it with learned potentials"}, "ground_state": {"method": "r²SCAN", "program": "our DFT code", "energy_above_hull_meV_per_atom": 117, "magnetic_order": "none"}, "notes_on_the_results": {"notes": ["The remaining notes are on the crystal's structure and ground state.", "Another structure of this formula, one built by analogy with a form of BaBiO₃, in space group R-3, lies 18 meV per atom below the crystal."]}, "run_times": {"this_property": ["Our DFT code, r²SCAN single point with Bader charges (20 atoms, 150 k-points): 11 s on 16 vCPUs (Intel Xeon)."]}}